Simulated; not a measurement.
{"property": "how strain changes a point defect's energies", "host": "crystalline InGaZnO4 with Ga and Zn ordered", "formula": "InGaZnO4", "defect": "N on a site of O", "symbol": "N_O", "method": "Plane-wave PAW DFT, in a supercell of 168 sites with one k-point away from Γ, Gaussian smearing of 0.01 eV and no symmetry, at 0 K and without vibrations, dispersion or spin–orbit coupling. Each charge starts from its own lowest site, structure and spin, which a search of many sites, rebonded shapes and random moves had found in r²SCAN and HSE06, without strain and with an older build. HSE06 relaxed the atoms to 0.005 eV/Å without strain, and to 0.01 at each strain of the series. DD-r²SCAN and r²SCAN each moved the atoms again, without strain. Each method has its own lattice and elastic constants, and its cutoff's middle is 510 eV in HSE06, 570 eV in DD-r²SCAN and 570 eV in r²SCAN. DD-r²SCAN is a dielectric-dependent global hybrid on r²SCAN, whose 24.7% of exact exchange is the inverse of r²SCAN's optical permittivity. Each relaxed cell was searched for lower electronic states, with an open shell's net spin held. A strained one starts from the unstrained structure and magnetic order, so another form may come lower under strain. Dipoles come from the stress less the perfect supercell's, averaged over the defect's own symmetry. Charged formation energies have Kumagai and Oba's correction, with r²SCAN's static permittivity and its slope in the strain. Their dipoles take the band edge's own slope, in place of the program's estimated offset.", "known_error": "Against measurements, and as a share of their mean size, HSE06 missed the volumes of 12 dopants in Si, Ge, GaAs and diamond by 20% on average, the pressure shifts of 16 levels in Si, Ge, GaAs and InP by 19%, and the traceless dipoles of 6 defects in Si and diamond by 26%, with every clear sign right. Most of those levels' shifts are largely the band's own. No other host was checked, and so no oxide or nitride.", "definitions": "Strain and stress are positive in tension. The conventional cell's a lies along x and its b in the plane of x and y, and tensors are listed as xx, yy, zz, yz, xz and xy. The elastic dipole is minus the formation energy's slope in the strain, with the atoms' chemical potentials fixed. The relaxation volume is that energy's slope in the pressure, where 1 Å³ is 6.24 meV/GPa. It's the crystal's change of volume at a fixed number of sites. An atom's listed neighbours are only its nearest, and may leave out bonds that are over about a tenth longer. A charged defect's values depend on where its electrons go, and have the Fermi level tied to the valence band's top unless they name the conduction band. Where a strain splits either edge, dipoles and slopes take its mean, while the series takes the highest valence state and the lowest conduction one. Under biaxial strain the crystal is a film on the named plane with a free face, and under uniaxial stress a bar along the named direction with free sides, both by linear elasticity. The values hold only for the printed form and its copies under the host's symmetry. Any form on an unlike site or along an unlike bond wasn't strained, though it can lie close in energy and have slopes of the other sign.", "notes": ["By the search it can also take the charge +4 and +5, at which it wasn't strained.", "All the methods share a supercell and k-point that needn't have the host's symmetry. Where an unpaired electron has nearly equal orbitals to choose from, that can pick one or turn the dipole."], "host_crystal": {"space_group": "P2/m", "a_b_c_Å": {"HSE06": [5.751, 3.292, 8.862], "DD-r²SCAN": [5.718, 3.272, 8.774], "r²SCAN": [5.758, 3.296, 8.828]}, "β_in_HSE06_degrees": 103.1, "volume_per_atom_Å3": {"HSE06": 11.67, "DD-r²SCAN": 11.42, "r²SCAN": 11.65}, "bulk_modulus_GPa": {"HSE06": 171, "DD-r²SCAN": 189, "r²SCAN": 176}, "elastic_constants_in_HSE06_GPa": {"C11": 278, "C12": 146, "C13": 133, "C15": 8, "C22": 283, "C23": 132, "C25": -10, "C33": 206, "C35": 2, "C44": 73, "C46": -11, "C55": 71, "C66": 66}, "band_gap_eV": {"HSE06": 3.03, "DD-r²SCAN": 4.2, "r²SCAN": 1.79}, "gap_under_pressure_meV_per_GPa": {"HSE06": 23.1, "DD-r²SCAN": 23.0, "r²SCAN": 19.7}, "dipole_to_add_per_unit_charge_for_the_conduction_band_in_HSE06_eV": [6.1, 8.3, 1.0, 0.0, 0.0, 0.0]}, "states": [{"charge": 0, "net_spin_μB": 1, "structure_in_HSE06": {"point_group_within_0.04_Å": "m", "in_words": "One N has 2 Ga at 1.92 Å and 1 Zn at 1.98 Å, and lies on a site of O, which in the perfect crystal has 4 neighbours at a mean 2.04 Å. The largest moments, in μB, are 0.74 on N.", "nearest_atoms_Å": ["N 0.00 0.00 0.00", "Ga 0.94 -1.67 -0.15", "Ga 0.94 1.67 -0.15", "Zn -1.97 0.00 -0.21"]}, "Bader_charges_and_volumes_in_HSE06": "N -1.20 e and 14.0 Å³; the perfect host's Ga +1.99 e and 8.0 Å³; the perfect host's In +1.98 e and 11.6 Å³; the perfect host's O -1.33 e and 13.1 Å³; the perfect host's Zn +1.35 e and 9.8 Å³", "elastic_dipole_eV": {"HSE06": [1.6, 2.2, 3.4, 0.0, -0.4, 0.0], "DD-r²SCAN": [1.8, 2.5, 3.9, 0.0, -0.4, 0.0], "r²SCAN": [1.3, 1.8, 2.7, 0.0, -0.3, 0.0]}, "relaxation_volume_Å3": {"HSE06": 2.5, "DD-r²SCAN": 2.5, "r²SCAN": 1.9}, "slopes_of_the_formation_energy": {"meV_per_%_of_biaxial_strain": {"(0 0 1)": {"HSE06": 6, "DD-r²SCAN": 5, "r²SCAN": 3}}, "meV_per_%_of_strain_under_uniaxial_stress": {"[1 0 0]": {"HSE06": 6, "DD-r²SCAN": 6, "r²SCAN": 4}}}}, {"charge": -1, "net_spin_μB": 0, "structure_in_HSE06": {"point_group_within_0.1_Å": "m", "in_words": "One N has 2 Ga at 1.87 Å and 2 Zn at 1.93 to 2.08 Å, and lies on a site of O, which in the perfect crystal has 4 neighbours at a mean 2.04 Å.", "nearest_atoms_Å": ["N 0.00 0.00 0.00", "Ga 0.90 1.59 -0.36", "Ga 0.90 -1.60 -0.36", "Zn -1.89 0.00 -0.42", "Zn -0.06 0.00 2.08"]}, "Bader_charges_and_volumes_in_HSE06": "N -1.63 e and 14.2 Å³", "elastic_dipole_eV": {"HSE06": [2.8, 3.5, -0.2, 0.0, 0.6, 0.0], "DD-r²SCAN": [2.9, 3.5, -0.4, 0.0, 0.7, 0.0], "r²SCAN": [2.2, 2.7, -1.0, 0.0, 0.9, 0.0]}, "relaxation_volume_Å3": {"HSE06": 1.3, "DD-r²SCAN": 1.2, "r²SCAN": 0.7}, "relaxation_volume_with_the_Fermi_level_at_the_conduction_band_Å3": {"HSE06": -2.4, "DD-r²SCAN": -2.5, "r²SCAN": -2.4}, "slopes_of_the_formation_energy": {"meV_per_%_of_biaxial_strain": {"(0 0 1)": {"HSE06": -66, "DD-r²SCAN": -70, "r²SCAN": -63}}, "meV_per_%_of_strain_under_uniaxial_stress": {"[1 0 0]": {"HSE06": -18, "DD-r²SCAN": -18, "r²SCAN": -16}}}}], "levels": [{"transition": "(0/-1)", "above_the_valence_band_eV": {"HSE06": 2.16, "DD-r²SCAN": 2.84, "r²SCAN": 1.29}, "growth_of_its_distance_from_the_valence_band_meV_per_GPa": {"HSE06": -8, "DD-r²SCAN": -8, "r²SCAN": -7}, "growth_of_its_distance_from_the_conduction_band_meV_per_GPa": {"HSE06": 31, "DD-r²SCAN": 31, "r²SCAN": 27}}], "agreement_of_the_methods": "Each of the defect's volumes and slopes has 3 methods. Of the 7 that aren't close to zero, they agree on every sign, and their range is a median 10% of the largest size. They agree on the order of the charges' volumes.", "series_in_HSE06": {"hydrostatic_pressure": {"volume_change_%": [-1.5, 0.0, 1.5], "pressure_GPa": [2.68, 0.0, -2.45], "band_gap_eV": [3.092, 3.032, 2.974], "charge_0": {"change_in_formation_energy_meV": [40, 0, -41], "mean_distance_from_N_to_its_2_nearest_Ga_Å": [1.909, 1.917, 1.925]}, "charge_-1": {"change_in_formation_energy_meV": [18, 0, -22], "mean_distance_from_N_to_its_2_nearest_Ga_Å": [1.859, 1.867, 1.876]}, "(0/-1)_above_the_valence_band_eV": [2.134, 2.156, 2.175]}, "biaxial_strain_on_(0 0 1)": {"strain_%": [-2.0, -1.0, 0.0, 1.0, 2.0], "stress_GPa": [-5.47, -2.64, 0.0, 2.47, 4.77], "volume_change_per_unit_strain": 0.71, "band_gap_eV": [3.303, 3.166, 3.032, 2.904, 2.783], "rise_of_the_valence_top_beyond_its_mean_slope_meV": [0, 0, 0, -1, -5], "charge_0": {"change_in_formation_energy_meV": [8, -1, 0, 11, 29], "mean_distance_from_N_to_its_2_nearest_Ga_Å": [1.894, 1.905, 1.917, 1.929, 1.94]}, "charge_-1": {"change_in_formation_energy_meV": [136, 68, 0, -68, -137], "mean_distance_from_N_to_its_2_nearest_Ga_Å": [1.849, 1.858, 1.867, 1.878, 1.89]}, "(0/-1)_above_the_valence_band_eV": [2.284, 2.225, 2.156, 2.077, 1.99]}, "uniaxial_stress_along_[1 0 0]": {"strain_%": [-1.0, 0.0, 1.0], "stress_GPa": [-1.73, 0.0, 1.7], "volume_change_per_unit_strain": 0.24, "band_gap_eV": [3.063, 3.032, 3.002], "charge_0": {"change_in_formation_energy_meV": [-5, 0, 7], "mean_distance_from_N_to_its_2_nearest_Ga_Å": [1.914, 1.917, 1.919]}, "charge_-1": {"change_in_formation_energy_meV": [19, 0, -18], "mean_distance_from_N_to_its_2_nearest_Ga_Å": [1.865, 1.867, 1.87]}, "(0/-1)_above_the_valence_band_eV": [2.18, 2.156, 2.131]}}, "run_times": ["HSE06 relaxation and search for lower states of the perfect supercell, in the DFT code (168 atoms): 39 s on one H100.", "HSE06 relaxation and search for lower states, in the DFT code, 2 runs (168 atoms): 34 to 36 s each on one H200.", "HSE06 relaxations and searches for lower states under strain of the perfect supercell, in the DFT code, 3 runs (168 atoms): 62 to 110 s each on one H200.", "HSE06 relaxations and searches for lower states under strain, in the DFT code, 2 runs (168 atoms): 209 to 223 s each on one H200.", "DD-r²SCAN relaxation and search for lower states of the perfect supercell, in the DFT code (168 atoms): 48 s on one H200.", "DD-r²SCAN relaxation and search for lower states, in the DFT code, 2 runs (168 atoms): 47 to 54 s each on one H100.", "r²SCAN relaxation and search for lower states of the perfect supercell, in the DFT code (168 atoms): 88 s on 16 vCPUs (AMD EPYC).", "r²SCAN relaxation and search for lower states, in the DFT code, 2 runs (168 atoms): 75 to 114 s each on 16 vCPUs (AMD EPYC)."]}